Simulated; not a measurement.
{"formula": "Ba2SnSe2S2", "space_group": "P2_1/m", "property": "infrared spectrum", "method": {"name": "r²SCAN+rVV10, from the harmonic vibrations at Γ and the Born charges, with the response to a field in r²SCAN", "program": "dft", "known_error": "In our tests of r²SCAN on 200 measured infrared and Raman lines of 41 crystals, half of the frequencies were within 1.6% and nine in ten within 7%, soft ones worst, but no intensity was compared with a measurement."}, "notes": ["By symmetry, the optical modes are 13Ag + 8Bg, seen in Raman spectra alone; and 7Au + 11Bu, seen in infrared spectra alone.", "Only a few kinds of bond are examined in naming a mode's motion, so it may also stretch others.", "The lines are at their harmonic, transverse frequencies. Stability away from Γ wasn't calculated. Intensities are areas, averaged over directions and for a mole of the formula as it's written. A relative one has the largest as 100, and is null where symmetry forbids the line. Brackets give the direction of the field that is absorbed. Only the main shares of the kinetic energy are given.", "The values leave out spin–orbit coupling.", "The remaining notes are on the crystal's structure and ground state.", "The gap in r²SCAN+rVV10 is typically 20 to 30% too narrow, by our tests."], "caution": "Some of these results are doubtful; see the notes after them.", "structure": {"cell": {"a": 7.283, "b": 6.977, "c": 8.894, "beta": 108.18}, "sites": [["Ba", "2e", 0.2187, 0.25, 0.0555], ["Ba", "2e", 0.2428, 0.25, 0.5591], ["Sn", "2e", 0.7717, 0.25, 0.197], ["Se", "2e", 0.587, 0.25, 0.3917], ["Se", "2e", 0.5947, 0.25, 0.906], ["S", "4f", 0.0025, 0.0096, 0.7434]], "relaxed_in": "r²SCAN+rVV10", "starting_structure": "a guess, made by putting other elements into another crystal's structure, and relaxing or resizing it with learned potentials"}, "values": {"infrared_active_lines": 18, "strongest_line_cm-1": 182, "its_intensity_km_per_mol": 229, "total_intensity_km_per_mol": 1531, "highest_polar_longitudinal_frequency_cm-1": 377, "lines": [{"frequency_cm-1": 34, "symmetry": "Au (∥ b)", "relative_intensity": 35, "raman_active": false, "kinetic_energy": "Se 66%, Ba 29%"}, {"frequency_cm-1": 50, "symmetry": "Ag", "relative_intensity": null, "raman_active": true, "kinetic_energy": "Ba 47%, Se 32%"}, {"frequency_cm-1": 51, "symmetry": "Bg", "relative_intensity": null, "raman_active": true, "kinetic_energy": "Se 57%, Ba 38%"}, {"frequency_cm-1": 54, "symmetry": "Au (∥ b)", "relative_intensity": 2, "raman_active": false, "kinetic_energy": "Se 68%, Ba 29%"}, {"frequency_cm-1": 56, "symmetry": "Bg", "relative_intensity": null, "raman_active": true, "kinetic_energy": "Se 40%, Sn 31%, Ba 22%"}, {"frequency_cm-1": 59, "symmetry": "Au (∥ b)", "relative_intensity": 2, "raman_active": false, "kinetic_energy": "Ba 75%, Se 22%"}, {"frequency_cm-1": 61, "symmetry": "Bg", "relative_intensity": null, "raman_active": true, "kinetic_energy": "Ba 59%, Se 21%, Sn 15%"}, {"frequency_cm-1": 62, "symmetry": "Ag", "relative_intensity": null, "raman_active": true, "kinetic_energy": "Ba 42%, Sn 32%, Se 19%"}, {"frequency_cm-1": 68, "symmetry": "Bu (⊥ b)", "relative_intensity": 7, "raman_active": false, "kinetic_energy": "Ba 86%"}, {"frequency_cm-1": 69, "symmetry": "Ag", "relative_intensity": null, "raman_active": true, "kinetic_energy": "Ba 50%, Se 37%"}, {"frequency_cm-1": 73, "symmetry": "Bg", "relative_intensity": null, "raman_active": true, "kinetic_energy": "Se 53%, Ba 46%"}, {"frequency_cm-1": 78, "symmetry": "Bu (⊥ b)", "relative_intensity": 6, "raman_active": false, "kinetic_energy": "Se 80%, Ba 17%"}, {"frequency_cm-1": 81, "symmetry": "Ag", "relative_intensity": null, "raman_active": true, "kinetic_energy": "Ba 68%, Se 29%"}, {"frequency_cm-1": 86, "symmetry": "Ag", "relative_intensity": null, "raman_active": true, "kinetic_energy": "Ba 47%, Se 28%, Sn 24%"}, {"frequency_cm-1": 94, "symmetry": "Ag", "relative_intensity": null, "raman_active": true, "kinetic_energy": "Se 62%, Ba 34%"}, {"frequency_cm-1": 95, "symmetry": "Au (∥ b)", "relative_intensity": 0, "raman_active": false, "kinetic_energy": "Sn 56%, Se 15%"}, {"frequency_cm-1": 95, "symmetry": "Bu (⊥ b)", "relative_intensity": 33, "raman_active": false, "kinetic_energy": "Ba 47%, Se 29%, Sn 24%"}, {"frequency_cm-1": 98, "symmetry": "Bu (⊥ b)", "relative_intensity": 51, "raman_active": false, "kinetic_energy": "Se 48%, Ba 48%"}, {"frequency_cm-1": 98, "symmetry": "Bg", "relative_intensity": null, "raman_active": true, "kinetic_energy": "Ba 30%, Sn 30%, Se 26%"}, {"frequency_cm-1": 106, "symmetry": "Ag", "relative_intensity": null, "raman_active": true, "kinetic_energy": "Ba 56%, Se 36%"}, {"frequency_cm-1": 108, "symmetry": "Bu (⊥ b)", "relative_intensity": 15, "raman_active": false, "kinetic_energy": "Sn 39%, Ba 29%, Se 24%"}, {"frequency_cm-1": 113, "symmetry": "Ag", "relative_intensity": null, "raman_active": true, "kinetic_energy": "Ba 49%, Sn 23%, Se 19%"}, {"frequency_cm-1": 120, "symmetry": "Bu (⊥ b)", "relative_intensity": 12, "raman_active": false, "kinetic_energy": "Ba 70%, Se 22%"}, {"frequency_cm-1": 151, "symmetry": "Au (∥ b)", "relative_intensity": 30, "raman_active": false, "kinetic_energy": "S 95%"}, {"frequency_cm-1": 156, "symmetry": "Bg", "relative_intensity": null, "raman_active": true, "kinetic_energy": "S 96%"}, {"frequency_cm-1": 159, "symmetry": "Au (∥ b)", "relative_intensity": 44, "raman_active": false, "kinetic_energy": "S 94%"}, {"frequency_cm-1": 171, "symmetry": "Bg", "relative_intensity": null, "raman_active": true, "kinetic_energy": "S 94%"}, {"frequency_cm-1": 182, "symmetry": "Bu (⊥ b)", "relative_intensity": 100, "raman_active": false, "kinetic_energy": "S 82%"}, {"frequency_cm-1": 204, "symmetry": "Ag", "relative_intensity": null, "raman_active": true, "kinetic_energy": "S 84%"}, {"frequency_cm-1": 211, "symmetry": "Ag", "relative_intensity": null, "raman_active": true, "kinetic_energy": "S 80%, Se 17%"}, {"frequency_cm-1": 224, "symmetry": "Bu (⊥ b)", "relative_intensity": 30, "raman_active": false, "kinetic_energy": "S 74%, Se 25%"}, {"frequency_cm-1": 231, "symmetry": "Bu (⊥ b)", "relative_intensity": 73, "raman_active": false, "kinetic_energy": "Se 54%, Sn 24%, S 20%", "motion": "stretches Sn–Se"}, {"frequency_cm-1": 231, "symmetry": "Ag", "relative_intensity": null, "raman_active": true, "kinetic_energy": "Se 57%, Sn 25%, S 17%", "motion": "stretches Sn–Se"}, {"frequency_cm-1": 255, "symmetry": "Bu (⊥ b)", "relative_intensity": 91, "raman_active": false, "kinetic_energy": "Se 50%, Sn 49%", "motion": "stretches Sn–Se"}, {"frequency_cm-1": 256, "symmetry": "Ag", "relative_intensity": null, "raman_active": true, "kinetic_energy": "Se 52%, Sn 47%", "motion": "stretches Sn–Se"}, {"frequency_cm-1": 344, "symmetry": "Au (∥ b)", "relative_intensity": 99, "raman_active": false, "kinetic_energy": "S 78%, Sn 22%", "motion": "stretches Sn–S"}, {"frequency_cm-1": 345, "symmetry": "Bg", "relative_intensity": null, "raman_active": true, "kinetic_energy": "S 78%, Sn 22%", "motion": "stretches Sn–S"}, {"frequency_cm-1": 368, "symmetry": "Ag", "relative_intensity": null, "raman_active": true, "kinetic_energy": "S 85%", "motion": "stretches Sn–S"}, {"frequency_cm-1": 370, "symmetry": "Bu (⊥ b)", "relative_intensity": 36, "raman_active": false, "kinetic_energy": "S 86%", "motion": "stretches Sn–S"}]}, "ground_state": {"method": "r²SCAN+rVV10", "program": "dft", "energy_above_hull_meV_per_atom": 0, "magnetic_order": "none"}, "notes_on_the_results": {"notes": ["The second strongest line, at 344 cm⁻¹, is 99% as strong as the strongest, so a small error could make them change places.", "The Born charges, as means over directions and each element's atoms, are 2.68 for Ba, 2.61 for Sn, −2.00 for Se and −1.99 for S. A line's dipole needn't follow from the mean Born charges, since their principal values run from 2.18 to 3.39 for Ba and from −2.91 to −1.52 for Se."]}, "run_times": {"this_property": ["r²SCAN+rVV10 finite-difference Γ-point phonons with their ground state (14 atoms, 36 k-points): 2.1 min on 16 vCPUs (AMD EPYC).", "r²SCAN DFPT permittivity and Born charges with their ground state (14 atoms, 36 k-points, further k-points of its own for the field's response): 81 s on 16 vCPUs (AMD EPYC).", "Together these used 55 vCPU-minutes."]}}